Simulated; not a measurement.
{"property": "local vibrational modes of a defect", "host": "rock-salt MgO", "formula": "MgO", "defect": "N on a site of O paired with an interstitial H", "symbol": "N_O–H_i", "charge": "+1", "space_group_of_the_host": "Fm-3m", "series": ["Local modes of an interstitial H paired with another defect, in rock-salt MgO", "Local modes of N_O–H_i in rock-salt MgO, by charge", "Local modes of N_O–H_i(+1) across hosts"], "method": "Every value is calculated by DFT, and not measured, in the plane-wave PAW program VASP 6.6.1, and is in the meta-GGA r²SCAN unless it's under another method's name. The cell has 78 sites, on the lattice of r²SCAN in our DFT code, with one mean-value k-point, a cutoff of 500 eV and the PAW files H_GW, Mg, N_GW_new and O_GW_new. Its charge has a uniform background, and its forces no correction for that. Each run began with a rough one in PBEsol, from neutral atoms, whose mismatch in charge can set off a BRMIX warning there. The form and spin that it starts from were the lowest at this charge in HSE06, in a search of many sites, shapes and spins in our DFT code, on an earlier build, in which this charge is stable for some Fermi levels. That leaves out states whose carrier spreads into the host's bands. Such a search misses a lower form in about 4% of cases. r²SCAN relaxed that start, and moved each light atom (H#1 and N#2) by ±0.02 Å along three axes. The other force constants began as the perfect supercell's in r²SCAN, with guessed springs for new bonds. Those that a local mode needs were then calculated, by further moves along it, until at least 95% of it lay along calculated moves. That analysis is by our own code. To compare methods, the screened hybrid HSE06 and the GGAs PBEsol and RPBE were each set to relax the defect in that cell, and to move it there along the highest of those modes, up to three (only the highest of a degenerate set), allowing for a small change in their shape. All keep that one lattice. Each method's own would change its values. A stretch's anharmonic levels solve Schrödinger's equation on r²SCAN's curve along that mode alone. That leaves out its coupling to bends, rotation and the neighbours' own motion, which matters most for H between two atoms or in a strong hydrogen bond. There is no dispersion term, spin–orbit coupling, temperature or zero-point expansion of the lattice.", "lab_check": "For modes of H, r²SCAN passed a check against 43 measured lines, mostly stretches, in Si, Ge, III–V and II–VI compounds and oxides. Taking the anharmonic fundamental where one is given, it was 3.3% off on average and 12% at worst, and its changes between defects in one host were 15% off, with the right sign in all 61 that were over 3%. Ten of those stretches have only a harmonic value, which was 5% too high on average. With the same anharmonic shifts, HSE06 was about 4% off (mostly too high), PBEsol 6% (mostly too low) and RPBE 3%. For modes of heavier atoms, r²SCAN passed a check against 45 measured lines in semiconductors, with none in an oxide. It found no mode for one. Its harmonic values of the rest were 2.0% off on average and 9% at worst, and its changes between defects in one host were 8% off, with the right sign in 269 of the 270 that were over 3%. HSE06 was about 2% off, and PBEsol and RPBE 3 to 4% too low. Over both H and heavier atoms, 45 isotope shifts were 4.6% off. Most of the measured lines were read in abstracts, reviews and tables, and no mode in a gap of the host's bands was among them.", "known_error": "In 95 defects in oxides, nitrides and other crystals with wide gaps, a cell of about twice this size changed local modes by 0.5% on average and 2.6% at most, but for one that relaxed otherwise. A 2×2×2 k-mesh changed those of about 120 defects by 0.2% on average and 3% at most. Harder PAW files at 950 eV changed 115 defects' modes by 0.5% on average and 7% at most. Moving every atom changed three defects' by at most 0.2%. A mode near a band's edge can count as local in one cell and not in another, and one can be missed if it's weakly localised, above all in a gap, or if it lies mostly on a displaced neighbour. Under 1,000 cm⁻¹ HSE06's values, which come from its forces, are now and then rough. ", "definitions": "A local mode here lies outside the perfect crystal's phonon bands (over 1% above their top, or in a gap and 2.5% clear of them), and has at least 30% of its kinetic energy on the light atoms and their neighbours. The defect's other atoms may have modes of their own, which are given apart, and only where they were calculated and lie over 2% above the bands. The point group is that of the atoms within about 3 Å of the defect, to 0.05 Å. Modes that it makes degenerate are given as one, at their mean, since the cell's shape and its k-points can split them, and can lower the point group too. Wavenumbers are harmonic unless they're called anharmonic, and are for each element's commonest isotope. Whether a mode shows in infrared absorption or Raman scattering isn't calculated. A light atom's force constants and own wavenumbers are with every other atom held, along its three principal axes, and aren't lines of a spectrum. Its quartiles are those of the wavenumbers among which its kinetic energy along that axis is shared once all atoms move. Inside the host's bands these are rough, since they rest mostly on the perfect crystal's force constants, and are no sharp lines. A small v is a vacancy.", "structure_in_r²SCAN": {"shape": "One H lies between the sites, with 1 N at 1.02 Å, 3 Mg at 1.88 to 1.92 Å and 3 O at 2.17 to 2.23 Å. One N lies on a 6-fold site of O, with 1 H at 1.02 Å and 6 Mg at 2.16 to 2.28 Å. Those two atoms are 1.02 Å apart.", "point_group": "Cs, but within 0.15 Å of C3v", "atoms_Å": {"H#1": "0.000 0.000 0.000", "N#2": "-0.605 0.581 -0.584", "Mg#3": "1.645 0.644 -0.647", "Mg#4": "-0.675 -1.698 -0.598", "Mg#5": "-0.673 0.595 1.699", "Mg#6": "-2.764 0.570 -0.571", "Mg#7": "-0.599 2.759 -0.608", "Mg#8": "-0.602 0.605 -2.765", "O#9": "1.456 -1.495 -0.583"}, "largest_force_left_eV/Å": 0.006}, "electrons_in_r²SCAN": {"net_spin_μB": 1, "moments_in_the_atoms'_spheres_μB": {"N#2": 0.48}, "least_gap_within_one_spin_at_the_k_point_eV": 0.69, "energies_of_other_net_spins_above_it_unrelaxed_eV": {"3 μB": 6.44}}, "top_of_the_host's_phonon_bands_in_r²SCAN": "703 cm⁻¹, from the force constants of a perfect cell of 160 sites. Those lack the long-range field of the longest longitudinal optical waves, which may lie higher, or in a gap. Without that field a gap among the optical bands can also close, and a mode in it then isn't listed.", "local_modes": [{"r²SCAN_wavenumber_cm⁻¹": 3310, "degeneracy": 1, "lies": "371% above the host's phonon bands", "motion": "It mainly stretches N#2–H#1.", "shares_of_its_kinetic_energy": {"H#1": 0.93, "N#2": 0.07}, "moves_for_a_longest_of_1": {"H#1": "0.59 -0.57 0.57", "N#2": "-0.04 0.04 -0.04"}, "changes_of_bonds_with_those_moves": {"H#1–N#2": 1.07, "H#1–Mg#3": -0.13, "H#1–Mg#5": -0.12, "H#1–Mg#4": -0.11}, "direction_of_H#1's_move": "1° from a ⟨111⟩ direction", "isotopes_in_r²SCAN": [{"change": "D in place of H at H#1", "wavenumber_cm⁻¹": 2421, "shift_cm⁻¹": -889.3, "ratio_of_H's_to_D's": 1.367}, {"change": "¹⁵N in place of ¹⁴N at N#2", "wavenumber_cm⁻¹": 3303, "shift_cm⁻¹": -7.5}], "anharmonic_in_r²SCAN": {"fundamental_cm⁻¹": 3122, "change_from_the_harmonic_%": -5.7, "first_overtone_cm⁻¹": 6048, "fundamental_with_D_cm⁻¹": 2321, "ratio_of_H's_to_D's": 1.345, "change_in_N#2–H#1_in_Å_and_energy_in_eV": ["-0.265 2.635", "-0.132 0.459", "0.000 0.000", "0.132 0.247", "0.265 0.742", "0.397 1.267", "0.530 1.734"]}, "by_method_cm⁻¹": {"r²SCAN": 3310, "HSE06": 3325, "PBEsol": 3183, "RPBE": 3259}, "methods'_range_as_%_of_their_mean": 4.3}, {"r²SCAN_wavenumber_cm⁻¹": 1177, "degeneracy": 1, "lies": "67% above the host's phonon bands", "motion": "H#1 moves across its bond to N#2: a bend, or wag.", "shares_of_its_kinetic_energy": {"H#1": 0.94, "Mg#3": 0.03}, "moves_for_a_longest_of_1": {"H#1": "-0.80 -0.42 0.42"}, "changes_of_bonds_with_those_moves": {"H#1–Mg#3": 1.03, "H#1–Mg#5": -0.55, "H#1–Mg#4": -0.54}, "direction_of_H#1's_move": "18° from a ⟨111⟩ direction", "isotopes_in_r²SCAN": [{"change": "D in place of H at H#1", "wavenumber_cm⁻¹": 860, "shift_cm⁻¹": -317.0, "ratio_of_H's_to_D's": 1.369}, {"change": "²⁶Mg in place of ²⁴Mg at Mg#3", "wavenumber_cm⁻¹": 1175, "shift_cm⁻¹": -1.5}], "by_method_cm⁻¹": {"r²SCAN": 1177, "HSE06": 1180, "PBEsol": 1197, "RPBE": 1194}, "methods'_range_as_%_of_their_mean": 1.7}, {"r²SCAN_wavenumber_cm⁻¹": 977, "degeneracy": 1, "lies": "39% above the host's phonon bands", "motion": "H#1 moves across its bond to N#2: a bend, or wag.", "shares_of_its_kinetic_energy": {"H#1": 0.93, "Mg#4": 0.03, "Mg#5": 0.03}, "moves_for_a_longest_of_1": {"H#1": "0.00 0.71 0.70"}, "changes_of_bonds_with_those_moves": {"H#1–Mg#5": -0.88, "H#1–Mg#4": 0.88}, "direction_of_H#1's_move": "0° from a ⟨110⟩ direction", "isotopes_in_r²SCAN": [{"change": "D in place of H at H#1", "wavenumber_cm⁻¹": 724, "shift_cm⁻¹": -253.6, "ratio_of_H's_to_D's": 1.35}], "by_method_cm⁻¹": {"r²SCAN": 977, "HSE06": 970, "PBEsol": 1034, "RPBE": 1037}, "methods'_range_as_%_of_their_mean": 6.7}], "light_atoms_in_r²SCAN": [{"atom": "H#1", "neighbours_Å": {"N#2": 1.022, "Mg#3": 1.881, "Mg#5": 1.922, "Mg#4": 1.922}, "nearest_N_O_or_F_that_it_faces": "O#9, at 2.17 Å from it and 2.93 Å from N#2, with an angle of 130° at the H", "principal_axes": [{"axis": "-0.59 0.57 -0.57", "force_constant_eV/Å²": 37.9, "own_wavenumber_cm⁻¹": 3197, "quartiles_cm⁻¹": [3310, 3310, 3310]}, {"axis": "0.80 0.42 -0.42", "force_constant_eV/Å²": 4.86, "own_wavenumber_cm⁻¹": 1145, "quartiles_cm⁻¹": [1180, 1180, 1180]}, {"axis": "0.00 0.71 0.70", "force_constant_eV/Å²": 3.32, "own_wavenumber_cm⁻¹": 946, "quartiles_cm⁻¹": [980, 980, 980]}], "harmonic_zero_point_energy_saved_by_D_meV": 93}, {"atom": "N#2", "neighbours_Å": {"H#1": 1.022, "Mg#6": 2.16, "Mg#7": 2.179, "Mg#8": 2.181, "Mg#3": 2.252, "Mg#4": 2.279, "Mg#5": 2.283}, "principal_axes": [{"axis": "-0.57 0.58 -0.58", "force_constant_eV/Å²": 46.3, "own_wavenumber_cm⁻¹": 948, "quartiles_cm⁻¹": [340, 400, 480]}, {"axis": "0.82 0.42 -0.39", "force_constant_eV/Å²": 9.82, "own_wavenumber_cm⁻¹": 437, "quartiles_cm⁻¹": [370, 430, 490]}, {"axis": "-0.02 0.70 0.72", "force_constant_eV/Å²": 8.12, "own_wavenumber_cm⁻¹": 397, "quartiles_cm⁻¹": [350, 370, 440]}]}], "bonds_by_method_Å": {"H#1–N#2": {"r²SCAN": 1.022, "HSE06": 1.023, "PBEsol": 1.035, "RPBE": 1.026}, "H#1···O#9": {"r²SCAN": 2.167, "HSE06": 2.154, "PBEsol": 2.16, "RPBE": 2.172}}, "host_crystal": {"primitive_cell_Å": ["2.1019 -2.1019 0.0000", "-2.1019 0.0000 -2.1019", "2.1019 2.1019 0.0000"], "supercell_matrices": {"78 sites": [[-1, 3, 1], [1, 3, 4], [4, 3, 2]]}}, "run_times": ["r²SCAN relaxation, force constants and local modes, in VASP, in the small cell (79 atoms): 2,839 s on 16 vCPUs (AMD EPYC).", "HSE06 relaxation and displacements, in VASP, in the small cell (79 atoms): 2,056 s on 32 vCPUs (Intel Xeon).", "PBEsol relaxation and displacements, in VASP, in the small cell (79 atoms): 490 s on 16 vCPUs (AMD EPYC).", "RPBE relaxation and displacements, in VASP, in the small cell (79 atoms): 419 s on 16 vCPUs (AMD EPYC).", "r²SCAN single point at another spin, in VASP, in the small cell (79 atoms): 171 s on 16 vCPUs (AMD EPYC)."]}